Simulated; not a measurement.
{"series": "Paramagnetic pairs with Ge on a site of Si in α-quartz SiO₂, at the charge +1", "what_changes": "its partner (a small v is a vacancy)", "about": "These values are gathered from the members' own records, and the series may have further members that aren't given here. A pair of members is compared in the methods that have both. The methods disagree on it if two put it in opposite orders, each by more than any stated margin, and it's otherwise too close to tell if one is within that margin. Signs are counted likewise. A percentage is null where the mean size is within the margin. Agreement between methods doesn't show that they're right.", "quantities": [{"quantity": "the principal hyperfine coupling of ¹⁷O, for the shell and along the axis where it's largest in HSE06, in MHz", "methods_and_checks": ["These are calculated by DFT in VASP, in HSE06, a dielectric-dependent PBE0, r²SCAN and PBEsol, all at HSE06's static structure, with no spin–orbit coupling. Even in the hybrids, a small isotropic part can be off by tens of per cent or more for that reason, as each record's tests on radicals show. Each cell has one k-point. For the same spin density a coupling goes as 1/S. Against measured couplings, HSE06's median error in size was 7% for nuclei other than transition-metal guests' own, which passed our check, and 39% for those, which missed it: d³ and d⁵ ions were too small, and the d⁷ and d⁸ ions of Co, Ni and Cu too large."], "members": [{"member": "B_Si, S = 1", "HSE06": -113.0, "DD-PBE0": -139.0, "r²SCAN": -107.0, "PBEsol": -71.6}, {"member": "C_Si, S = 1/2", "HSE06": -308.0, "DD-PBE0": -323.0, "r²SCAN": -357.0, "PBEsol": -259.0}, {"member": "Ga_Si, S = 1", "HSE06": -157.0, "DD-PBE0": -172.0, "r²SCAN": -157.0, "PBEsol": -86.8}, {"member": "N_O, S = 1", "HSE06": -17.7, "DD-PBE0": -16.2, "r²SCAN": -21.7, "PBEsol": -20.1}, {"member": "O_i, S = 1/2", "HSE06": -228.0, "DD-PBE0": -254.0, "r²SCAN": -243.0, "PBEsol": -181.0}, {"member": "S_O, S = 1/2", "HSE06": -21.5, "DD-PBE0": -19.6, "r²SCAN": -27.0, "PBEsol": -25.6}, {"member": "v_O, S = 1/2", "note": "never the lowest charge", "HSE06": -121.0, "DD-PBE0": -121.0, "r²SCAN": -128.0, "PBEsol": -122.0}], "agreement": {"margin": 1.0, "all methods": {"on_each_member's_sign": {"agree": 7, "disagree": 0}, "on_each_pair's_order": {"agree": 19, "disagree": 2}}, "DD-PBE0 against HSE06": {"on_each_member's_sign": {"agree": 7, "disagree": 0}, "on_each_pair's_order": {"agree": 20, "disagree": 1}, "mean_difference": -11.2, "mean_absolute_difference_as_percent_of_the_mean_size": 8.8, "mean_absolute_difference_in_changes_between_members_as_percent_of_their_mean_size": 11.6}, "r²SCAN against HSE06": {"on_each_member's_sign": {"agree": 7, "disagree": 0}, "on_each_pair's_order": {"agree": 21, "disagree": 0}, "mean_difference": -10.6, "mean_absolute_difference_as_percent_of_the_mean_size": 9.0, "mean_absolute_difference_in_changes_between_members_as_percent_of_their_mean_size": 14.9}, "PBEsol against HSE06": {"on_each_member's_sign": {"agree": 7, "disagree": 0}, "on_each_pair's_order": {"agree": 20, "disagree": 1}, "mean_difference": 28.6, "mean_absolute_difference_as_percent_of_the_mean_size": 22.3, "mean_absolute_difference_in_changes_between_members_as_percent_of_their_mean_size": 28.1}}}, {"quantity": "the principal hyperfine coupling of ²⁹Si, for the shell and along the axis where it's largest in HSE06, in MHz", "methods_and_checks": ["These are calculated by DFT in VASP, in HSE06, a dielectric-dependent PBE0, r²SCAN and PBEsol, all at HSE06's static structure, with no spin–orbit coupling. Even in the hybrids, a small isotropic part can be off by tens of per cent or more for that reason, as each record's tests on radicals show. Each cell has one k-point. For the same spin density a coupling goes as 1/S. Against measured couplings, HSE06's median error in size was 7% for nuclei other than transition-metal guests' own, which passed our check, and 39% for those, which missed it: d³ and d⁵ ions were too small, and the d⁷ and d⁸ ions of Co, Ni and Cu too large."], "members": [{"member": "B_Si, S = 1", "HSE06": 11.5, "DD-PBE0": 13.1, "r²SCAN": 11.6, "PBEsol": 9.03}, {"member": "C_Si, S = 1/2", "HSE06": 40.2, "DD-PBE0": 41.8, "r²SCAN": 41.9, "PBEsol": 39.9}, {"member": "Ga_Si, S = 1", "HSE06": 16.2, "DD-PBE0": 16.4, "r²SCAN": 15.2, "PBEsol": 11.5}, {"member": "N_O, S = 1", "HSE06": 20.6, "DD-PBE0": 22.0, "r²SCAN": 23.1, "PBEsol": 19.5}, {"member": "O_i, S = 1/2", "HSE06": 10.2, "DD-PBE0": 11.2, "r²SCAN": 12.4, "PBEsol": 9.71}, {"member": "S_O, S = 1/2", "HSE06": 21.0, "DD-PBE0": 22.1, "r²SCAN": 22.2, "PBEsol": 18.6}, {"member": "v_O, S = 1/2", "note": "never the lowest charge", "HSE06": -32.9, "DD-PBE0": -30.5, "r²SCAN": -34.4, "PBEsol": -37.2}], "agreement": {"margin": 1.0, "all methods": {"on_each_member's_sign": {"agree": 7, "disagree": 0}, "on_each_pair's_order": {"agree": 19, "disagree": 0, "too_close_to_tell": 2}}, "DD-PBE0 against HSE06": {"on_each_member's_sign": {"agree": 7, "disagree": 0}, "on_each_pair's_order": {"agree": 20, "disagree": 0, "too_close_to_tell": 1}, "mean_difference": 1.33, "mean_absolute_difference_as_percent_of_the_mean_size": 6.1, "mean_absolute_difference_in_changes_between_members_as_percent_of_their_mean_size": 3.3}, "r²SCAN against HSE06": {"on_each_member's_sign": {"agree": 7, "disagree": 0}, "on_each_pair's_order": {"agree": 19, "disagree": 0, "too_close_to_tell": 2}, "mean_difference": 0.743, "mean_absolute_difference_as_percent_of_the_mean_size": 6.7, "mean_absolute_difference_in_changes_between_members_as_percent_of_their_mean_size": 8.0}, "PBEsol against HSE06": {"on_each_member's_sign": {"agree": 7, "disagree": 0}, "on_each_pair's_order": {"agree": 19, "disagree": 0, "too_close_to_tell": 2}, "mean_difference": -2.25, "mean_absolute_difference_as_percent_of_the_mean_size": 10.3, "mean_absolute_difference_in_changes_between_members_as_percent_of_their_mean_size": 8.9}}}]}